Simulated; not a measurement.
{"property": "nucleation of a metal on a surface: a small cluster, flat against heaped", "metal": "Au", "atoms": 3, "substrate": "monolayer MoTe₂", "series": ["Au clusters on monolayer MoTe₂, by the number of atoms", "Clusters of 3 atoms on monolayer MoTe₂, by the metal", "Clusters of 3 Au atoms, by the substrate"], "slab": "It's one free-standing layer. Its cell has 48 atoms.", "method": "Plane-wave PAW DFT, with a dipole correction, a 2×2 k-mesh and 0.03 eV of Gaussian smearing, from which the energies are extrapolated to none. r²SCAN+rVV10 (cutoff 450 eV) chose the structures. PBEsol (420 eV) and rev-vdW-DF2 (420 eV) relaxed those again wherever they give a value, with no wider search. Each of these has its own lattice constant. In the DFT code each final energy had a search for lower electronic states with collinear spins, which doesn't try every magnetic order. There is no spin–orbit, zero-point or thermal term, and no vibrations were calculated. The free atom is in each method's lowest state, which needn't be the real atom's.", "search": "The learned potentials PET-MAD-S v1.6.0 and PET-OMat-S v1.0.0 (with D3) and a third one relaxed 370 random, grown and altered starts, and any that split or came within 4.3 Å of its periodic image was dropped. r²SCAN+rVV10 at 450 eV on a 1×1 k-mesh shifted off Γ began to relax 16 of their low structures, and went on with 9, of which 4 had the full settings. A potential also chose some of the relaxations' steps, but every structure here ends on DFT's own forces (at most 0.06 eV/Å, or 0.08 in the other relaxed methods).", "definitions": "A cluster is heaped if an atom sits on top of others, or stands over 1.2 Å above one and clearly further from the slab, so an upright one counts. Any other is called flat, and can be tilted, puckered or even three-dimensional. Either may be a saddle. One under which a bond of the slab has parted counts apart, as reacted. Reactions, alloying and defects weren't searched for. But for their difference, the energies are of the lower of flat and heaped, and a positive binding is a gain.", "known_errors": "This method missed our own marks against measurements. In r²SCAN+rVV10, dimers' binding on metals had a median error of 47% (0.09 eV; always guessing the measured median gives 34%), too strong in 6 of 14, with the right sign in 10 of 11 changes over 0.1 eV. Lone atoms' binding, nearly all on metals, had a median error of 26% (0.53 eV; always guessing the measured median gives 15%), too strong in 21 of 26, with the right sign in 48 of 62 changes over 0.1 eV. Whether the flat cluster of six is the lower gave the observed wetting in 50 of 59 pairs, and wrongly said 'wets' in 9 and 'does not wet' in 0, while guessing that metals alone are wetted gets 50. No nitride, silica or passivated face was among these. A search of twice the effort from another seed, on 25 random pairs of this sort, ended over 0.1 eV lower for 8 of 129 structures and as much higher for 1 (by at most 1.2 eV, or 11% of that one's binding against free atoms). It found 6 forms that the first hadn't, and missed 3. With a denser mesh (and a metal one layer thicker) or a wider sheet, the binding per atom of 12 clusters of four against free atoms moved by at most 0.09 eV (2%). Heaped less flat moved by at most 0.11 eV (10% of its mean size), but for one case whose new search missed the lowest heap, by 2.0 eV.", "energies_eV": {"heaped less flat, for the whole cluster (positive if flat is lower)": {"r²SCAN+rVV10": -0.64, "PBEsol": -0.69}, "binding per atom, against lone adatoms": {"r²SCAN+rVV10": 0.79, "PBEsol": 0.73, "rev-vdW-DF2": 0.71}, "binding of the last atom, against a lone adatom": {"r²SCAN+rVV10": 1.05, "PBEsol": 1.0, "rev-vdW-DF2": 0.87}, "energy per atom over the bulk metal": {"r²SCAN+rVV10": 1.64, "PBEsol": 1.52, "rev-vdW-DF2": 1.39}, "binding per atom, against free atoms": {"r²SCAN+rVV10": 2.18, "PBEsol": 2.21, "rev-vdW-DF2": 1.98}}, "agreement_on_the_sign": {"heaped less flat, for the whole cluster (positive if flat is lower)": "all 2 methods agree", "binding per atom, against lone adatoms": "all 3 methods agree"}, "changes_of_form": ["In rev-vdW-DF2 the flat cluster became heaped.", "Of the flat structures that r²SCAN+rVV10 followed, 5 became heaped. So the one that is given may be barely stable, or a saddle."], "structures_in_r²SCAN+rVV10": {"surface_cell_ang": [[14.16, 0.0], [7.08, 12.26]], "flat": {"shape": "planar", "raised_atoms": 0, "distances_between_neighbours_ang": [2.62, 2.68, 2.72], "each_atom's_nearest_in_the_slab_ang": ["Te 2.67", "Te 2.76", "Te 2.61"], "heights_over_the_clean_slab's_highest_atom_but_H_ang": [2.58, 2.73, 2.48], "largest_move_of_a_slab_atom_but_H_ang": 0.1, "bader_charge_e": -0.38, "atoms'_Hirshfeld_moments_muB": [0.1, 0.3, 0.1], "moment_of_the_cell_muB": 1.0, "highest_filled_and_lowest_empty_level_on_the_mesh_from_the_vacuum_eV": [-4.37, -4.14], "binding_within_the_cluster_lifted_off_and_frozen_eV": 3.95, "binding_of_that_frozen_cluster_to_the_slab_eV": 1.96, "distance_to_its_periodic_image_ang": 11.4, "atoms_from_its_middle_ang": ["Au -1.32 0.80 -0.02", "Au 0.01 -1.57 0.13", "Au 1.30 0.76 -0.12"], "nearest_slab_atoms_ang": ["Te 1.83 1.04 -2.66", "Te -1.84 1.03 -2.62", "Te -0.01 -2.11 -2.57"]}, "heaped": {"shape": "planar", "raised_atoms": 1, "distances_between_neighbours_ang": [2.54, 2.59], "each_atom's_nearest_in_the_slab_ang": ["Te 2.68", "Te 4.48", "Te 2.58"], "heights_over_the_clean_slab's_highest_atom_but_H_ang": [2.19, 4.1, 2.28], "largest_move_of_a_slab_atom_but_H_ang": 0.08, "bader_charge_e": -0.39, "atoms'_Hirshfeld_moments_muB": [-0.2, -0.2, -0.1], "moment_of_the_cell_muB": -1.0, "highest_filled_and_lowest_empty_level_on_the_mesh_from_the_vacuum_eV": [-4.43, -4.21], "binding_within_the_cluster_lifted_off_and_frozen_eV": 3.84, "binding_of_that_frozen_cluster_to_the_slab_eV": 2.71, "distance_to_its_periodic_image_ang": 11.2, "atoms_from_its_middle_ang": ["Au -0.02 1.75 -0.67", "Au 0.01 0.01 1.25", "Au 0.01 -1.76 -0.58"], "nearest_slab_atoms_ang": ["Te 0.00 -2.80 -2.94", "Te 0.00 3.30 -2.85", "Te -1.79 0.26 -2.86", "Te 1.78 0.26 -2.86"]}}, "lone_adatom": {"binding_against_the_free_atom_eV": {"r²SCAN+rVV10": 1.39, "PBEsol": 1.49, "rev-vdW-DF2": 1.27}, "in_r²SCAN+rVV10": {"each_atom's_nearest_in_the_slab_ang": ["Te 2.87, Te 2.87, Te 2.87"], "heights_over_the_clean_slab's_highest_atom_but_H_ang": [2.01], "largest_move_of_a_slab_atom_but_H_ang": 0.03, "bader_charge_e": -0.23, "atoms'_Hirshfeld_moments_muB": [0.4], "moment_of_the_cell_muB": 1.0, "highest_filled_and_lowest_empty_level_on_the_mesh_from_the_vacuum_eV": [-4.78, -4.42]}}, "free_atom's_unpaired_electrons": {"r²SCAN+rVV10": 1.0, "PBEsol": 1.0, "rev-vdW-DF2": 1.0, "HSE06+D3(BJ)": 1.0}, "bulk_metal_cohesive_energy_eV": {"r²SCAN+rVV10": 3.82, "PBEsol": 3.73, "rev-vdW-DF2": 3.37}, "clean_slab_in_r²SCAN+rVV10": {"band_edges_from_the_vacuum_on_a_3x3_mesh_through_Gamma_eV": [-5.07, -3.9]}, "other_runs": "Those of the lone adatom, the clean slab and the other references are in this pair's record of two atoms, and each smaller cluster's in its own.", "run_times": ["relaxations with a learned potential, and not DFT, 3 runs (51 atoms): 1 to 14 s each on one shared H100.", "search for a cluster's structures on the learned potential PET-MAD-S v1.6.0 (51 atoms): 259 s on 8 vCPUs (Intel Xeon).", "search for a cluster's structures on the learned potential PET-OMat-S v1.0.0 (51 atoms): 114 s on 8 vCPUs (Intel Xeon).", "r²SCAN+rVV10 points of a first look at a cluster, in the DFT code, 5 runs (51 atoms): 121 to 202 s each on 8 vCPUs (AMD EPYC, AMD EPYC 9755).", "r²SCAN+rVV10 points of a first look at a cluster (first steps chosen on PET-MAD-S v1.6.0, corrected to them), in the DFT code, 5 runs (51 atoms): 129 to 400 s each on 8 vCPUs (AMD EPYC, AMD EPYC 9755, Intel Xeon).", "r²SCAN+rVV10 points of a first look at a cluster (first steps chosen on PET-OMat-S v1.0.0, corrected to them), in the DFT code, 6 runs (51 atoms): 127 to 175 s each on 8 vCPUs (AMD EPYC, AMD EPYC 9755, Intel Xeon).", "r²SCAN+rVV10 points that relax a cluster (first steps chosen on PET-OMat-S v1.0.0, corrected to them), in the DFT code (51 atoms): 759 s on 8 vCPUs (Intel Xeon).", "r²SCAN+rVV10 points that relax a cluster (first steps chosen on PET-MAD-S v1.6.0, corrected to them), in the DFT code, 3 runs (51 atoms): 68 to 611 s each on 8 vCPUs (AMD EPYC, Intel Xeon).", "r²SCAN+rVV10 points that relax a cluster, in the DFT code, 2 runs (51 atoms): 144 to 412 s each on 8 vCPUs (AMD EPYC, Intel Xeon).", "r²SCAN+rVV10 points that relax a cluster, with the search for lower states (first steps chosen on PET-MAD-S v1.6.0, corrected to them), in the DFT code, 2 runs (51 atoms): 512 to 1,308 s each on 16 vCPUs (AMD EPYC).", "r²SCAN+rVV10 points that relax a cluster, with the search for lower states, in the DFT code (51 atoms): 287 s on 16 vCPUs (AMD EPYC).", "r²SCAN+rVV10 points that relax a cluster, with the search for lower states (first steps chosen on PET-OMat-S v1.0.0, corrected to them), in the DFT code (51 atoms): 773 s on 16 vCPUs (Intel Xeon).", "PBEsol points that relax a cluster, with the search for lower states (first steps chosen on PET-OMat-S v1.0.0, corrected to them), in the DFT code (51 atoms): 244 s on 16 vCPUs (AMD EPYC).", "rev-vdW-DF2 points that relax a cluster, with the search for lower states (first steps chosen on PET-OMat-S v1.0.0, corrected to them), in the DFT code (51 atoms): 1,332 s on 16 vCPUs (Intel Xeon).", "r²SCAN+rVV10 single points of a cluster lifted off its slab, with the search for lower states, in the DFT code, 2 runs (3 atoms): 46 to 70 s each on 8 vCPUs (AMD EPYC 9755).", "PBEsol points that relax a cluster, with the search for lower states (first steps chosen on PET-MAD-S v1.6.0, corrected to them), in the DFT code (51 atoms): 279 s on 16 vCPUs (AMD EPYC).", "rev-vdW-DF2 points that relax a cluster, with the search for lower states (first steps chosen on PET-MAD-S v1.6.0, corrected to them), in the DFT code (51 atoms): 484 s on 16 vCPUs (AMD EPYC)."]}